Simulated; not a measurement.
{"material": "P6₃/mmc Be(0001) on Fm-3m MgS(100)", "family": "metals on semiconductors and insulators", "design": {"substrate": "MgS", "film": "Be", "fit": 1}, "method": "One abrupt interface between two stoichiometric slabs in vacuum, at 0 K, with the film strained to the substrate. Indices are on the axes of each space group's standard setting. Each crystal was relaxed beforehand in r²SCAN+rVV10 in VASP. The learned potential PET-MAD ranked its faces and endings, and with D3 chose the arrangement, and but for magnetic metals and some other magnets set the film's thinning and inner displacements and each slab's far face, which DFT holds as they are. r²SCAN+rVV10 in our DFT code (PAW, 480 eV, dipole correction) relaxed up to 6 Å on each side of the interface, and the same atoms of each slab alone, for up to three pairs of endings. The values are those of the pair with the highest work of separation less the cost of its two cuts, which is the potential's less what the bare slabs gain in DFT. Band edges are those of the unstrained bulk crystals in HSE06, plus any spin–orbit shift from r²SCAN in VASP, lined up by the atoms' potentials in each slab's middle, and followed to the interface along any field there.", "check_against_measurements": {"summary": "The barriers were compared with published measurements on 249 pairs, whatever face was measured and with a pair's two barriers related by its measured gap, and were 0.45 eV off for electrons and 0.53 for holes (root mean square), with the largest misses on wide gaps. Their differences between two substrates under one metal beat predicting none, though for electrons only narrowly without the gaps of over 5 eV, but those between two metals on one substrate didn't: they were 0.44 eV off against 0.38, though 70% of those measured at 0.2 eV or more had the right sign. The works were compared with those of 62 pairs, mostly from liquid drops on ceramics or glass and then raised by 28% (the median by which the solid metals' calculated surface energies exceed their liquids' measured surface tensions), and were 0.76 J/m² too high on average, most of all on nitrides, SiC and diamond, and their differences were worse than predicting none (1.04 against 0.54 J/m²). The dipole is unchecked. Where two metals' barriers were calculated to differ by 0.65 eV or more, the measured difference was typically a third of that, so a ranking of metals is the calculation's, and may not hold in real contacts. The 25 electron barriers that were calculated at 0.6 eV or less, with 1.5 eV or more for holes, were 0.5 eV too low on average. About a fifth of the library was added after this comparison: most of its magnets, ordered alloys and semimetals, every crystal of over 24 atoms, and those with Pr, Nd or a noble gas. Eleven electron barriers with those metals, seven of them Cr's, were then 0.77 eV off, or 0.43 without Cr on BN, which was 2.2 eV too low. Three more were stopped unfinished.", "properties": {"electron barrier": {"bar": "missed, with an error in a change of substrate of 0.63 eV, against a bar of 0.40 and 1.31 for predicting no change", "least_change_taken_as_resolved": "0.65 eV"}, "hole barrier": {"bar": "missed, with an error in a change of substrate of 0.80 eV, against a bar of 0.40 and 1.71 for predicting no change", "least_change_taken_as_resolved": "0.8 eV"}}, "failed": {"a barrier's change between two metals on one substrate": "an error of 0.44 eV, against a bar of 0.40 and 0.38 for predicting no change", "work of separation": "an error in a change of 1.04 J/m², against a bar of 0.45 and 0.54 for predicting no change"}}, "known_limit": "Against measurements of liquid metals on crystals with a gap, this method's works of separation did worse than predicting no change. They are those of ideal, clean faces, and can be many times the measured ones, above all on diamond, SiC and nitrides. Our DFT code often warns that a k-mesh, which is shifted off Γ, lacks the crystal's symmetry. For 107 bulk crystals with that warning, the HSE06 gaps were within 0.1 eV of VASP's. Its effect on the slabs is untested.", "warnings": ["Nothing tests how far the two crystals would react in time, or whether this interface could be grown. Other faces, endings or oxygen contents can give very different values."], "substrate": {"formula": "MgS", "space_group": "Fm-3m", "lattice_lengths_A": [5.18, 5.18, 5.18], "face": "(100)", "cells_in_the_ending": 1, "outer_planes_before_relaxing": "MgS, MgS at 2.6 Å", "on_the_relaxed_bare_face": "each element's outermost atom lies at a depth of 0.0 Å for S and 0.2 Å for Mg", "hse06_gap_eV": 3.83, "r2scan_rvv10_gap_without_spin_orbit_coupling_eV": 3.46, "spin_orbit_coupling_included": false, "bare_ionisation_energy_eV": 5.99, "bare_electron_affinity_eV": 2.16}, "film": {"formula": "Be", "space_group": "P6_3/mmc", "lattice_lengths_A": [2.261, 2.261, 3.574], "face": "(0001)", "cells_in_the_ending": 1, "outer_planes_before_relaxing": "Be, Be at 1.8 Å", "note": "The lattice lengths are the unstrained crystal's, and the bare levels the strained film's.", "bare_work_function_eV": 5.37}, "fit": "15 cells of Be(0001) on 5 of MgS(100), with [25-70] along [01-3], in 67.1 Å² and 160 atoms; the film is strained by +2.4% and −1.4% in the plane and +0.1% along its normal", "values": {"electron_barrier_eV": 2.27, "hole_barrier_eV": 1.57, "work_of_separation_J_per_m2": 0.41, "shortest_distance_across_A": 2.21, "interface_dipole_eV": 0.95}, "standard_errors": {}, "definitions": {"electron_barrier_eV": "The substrate's conduction edge less the Fermi level.", "hole_barrier_eV": "The Fermi level less the substrate's valence edge.", "work_of_separation_J_per_m2": "The energy to part the interface into two relaxed slabs, with the film still strained.", "shortest_distance_across_A": "The shortest distance between an atom of the substrate and one of the film.", "interface_dipole_eV": "How far joining raises the film's levels against the substrate's, from where a common vacuum level puts them."}, "search": ["the learned potential PET-MAD, with D3's dispersion, relaxed 32 placings, and has a work of separation of 0.54 J/m² for this one", "MgS ends, before relaxing and in one cell of its face, in MgS, MgS at 2.6 Å", "Be ends, before relaxing and in one cell of its face, in Be, Be at 1.8 Å"], "other_endings": [], "bonding": "shortest distance across 2.21 Å (Be–S, the film's atom first); contacts within 1.17 times their covalent radii and 0.7 Å of both atoms' shortest: Be–S 1.5 per nm² at 2.21 Å", "structure": {"cell_A": [[3.663, 7.326, 0.0], [-7.326, 3.663, 0.0], [0.0, 0.0, 40.96]], "symbols": "Mg S Mg S Mg S Mg S Mg S Mg S Mg S Mg S Mg S Mg S Mg S Mg S Mg S Mg S Mg S Mg S Mg S Mg S Mg S Mg S Mg S Mg S Mg S Mg S Mg S Mg S Mg S Mg S Mg S Mg S Mg S Mg S Mg S Mg S Mg S Be Be Be Be Be Be Be Be Be Be Be Be Be Be Be Be Be Be Be Be Be Be Be Be Be Be Be Be Be Be Be Be Be Be Be Be Be Be Be Be Be Be Be Be Be Be Be Be Be Be Be Be Be Be Be Be Be Be Be Be Be Be Be Be Be Be Be Be Be Be Be Be Be Be Be Be Be Be Be Be Be Be Be Be Be Be Be Be Be Be", "substrate_atoms": 70, "positions_from_the_learned_potential_A": [[-0.0, 7.32, 6.91], [-1.83, 5.49, 6.73], [-1.83, 5.49, 9.34], [-3.66, 7.32, 9.42], [-3.66, 3.66, 11.98], [-1.83, 5.49, 11.98], [-1.83, 5.49, 14.57], [-0.0, 3.66, 14.57], [-3.66, 3.66, 17.16], [-1.83, 5.49, 17.16], [-1.83, 5.5, 19.75], [-3.67, 3.68, 19.77], [-3.62, 3.64, 22.36], [-1.85, 5.51, 22.31], [-3.67, 3.66, 6.91], [-1.83, 9.15, 6.73], [-1.83, 9.16, 9.34], [-3.66, 10.99, 9.42], [-3.66, 7.33, 11.98], [-1.83, 9.16, 11.98], [-1.83, 9.16, 14.57], [-0.0, 7.33, 14.57], [-3.66, 7.33, 17.16], [-1.83, 9.16, 17.16], [-1.83, 9.16, 19.76], [-3.67, 7.32, 19.76], [-3.63, 7.36, 22.33], [-1.82, 9.18, 22.33], [-3.67, 7.32, 6.91], [-5.5, 5.49, 6.73], [-5.49, 5.49, 9.34], [-0.0, 3.66, 9.42], [0.0, 0.0, 11.98], [-5.49, 5.49, 11.98], [-5.49, 5.49, 14.57], [-3.66, 3.66, 14.57], [0.0, 0.0, 17.16], [-5.49, 5.49, 17.16], [-5.49, 5.5, 19.73], [-7.31, 3.67, 19.76], [3.64, 7.3, 22.33], [-5.49, 5.5, 22.43], [3.66, 7.32, 6.91], [1.83, 5.49, 6.73], [1.83, 5.49, 9.34], [-0.0, 7.32, 9.42], [-0.0, 3.66, 11.98], [1.83, 5.49, 11.98], [1.83, 5.49, 14.57], [-3.66, 7.33, 14.57], [-0.0, 3.66, 17.16], [1.83, 5.49, 17.16], [1.83, 5.5, 19.75], [0.01, 3.65, 19.76], [-0.03, 3.69, 22.35], [1.83, 5.48, 22.31], [-0.0, 3.66, 6.91], [-1.83, 1.83, 6.73], [-1.83, 1.83, 9.34], [-3.66, 3.66, 9.42], [-0.0, 7.33, 11.98], [-1.83, 1.83, 11.98], [-1.83, 1.83, 14.57], [-0.0, 0.0, 14.57], [-0.0, 7.33, 17.16], [-1.83, 1.83, 17.16], [-1.83, 1.84, 19.75], [-0.0, 7.33, 19.75], [0.0, 7.33, 22.34], [-1.81, 1.83, 22.3], [-1.26, 9.3, 34.23], [-2.51, 8.89, 32.41], [-1.26, 9.3, 30.62], [-2.51, 8.89, 28.83], [-1.26, 9.31, 27.02], [-2.52, 8.9, 25.14], [-2.73, 1.49, 34.23], [-0.32, 8.4, 32.41], [-2.72, 1.49, 30.62], [-0.32, 8.4, 28.85], [-2.73, 1.49, 27.04], [-0.3, 8.38, 25.27], [-0.53, 1.0, 34.23], [1.88, 7.91, 32.41], [-0.53, 1.0, 30.62], [1.88, 7.91, 28.84], [-0.52, 1.01, 27.06], [1.89, 7.91, 25.21], [-2.73, 7.6, 34.23], [-3.98, 7.18, 32.41], [-2.72, 7.59, 30.62], [-3.98, 7.18, 28.86], [-2.74, 7.6, 27.06], [-3.97, 7.19, 25.28], [-0.53, 7.11, 34.23], [-1.78, 6.69, 32.41], [-0.53, 7.11, 30.62], [-1.79, 6.69, 28.84], [-0.53, 7.11, 27.08], [-1.78, 6.71, 25.22], [1.67, 6.62, 34.23], [0.42, 6.2, 32.41], [1.67, 6.62, 30.62], [0.42, 6.2, 28.85], [1.67, 6.62, 27.04], [0.4, 6.23, 25.26], [-3.46, 9.79, 34.23], [2.61, 5.71, 32.41], [-3.46, 9.79, 30.62], [2.61, 5.71, 28.83], [-3.46, 9.81, 27.05], [2.62, 5.73, 25.16], [-4.19, 5.89, 34.23], [-5.44, 5.47, 32.41], [-4.19, 5.89, 30.62], [-5.44, 5.47, 28.8], [-4.19, 5.89, 27.05], [-5.44, 5.48, 24.64], [-2.0, 5.4, 34.23], [-3.25, 4.98, 32.41], [-1.99, 5.4, 30.62], [-3.25, 4.98, 28.85], [-2.0, 5.39, 27.02], [-3.26, 4.96, 25.24], [0.2, 4.91, 34.23], [-1.05, 4.49, 32.41], [0.21, 4.91, 30.62], [-1.05, 4.49, 28.84], [0.21, 4.91, 27.06], [-1.02, 4.48, 25.23], [-4.93, 8.08, 34.23], [1.15, 4.0, 32.41], [-4.92, 8.08, 30.62], [1.15, 4.0, 28.85], [-4.92, 8.08, 27.04], [1.14, 4.01, 25.25], [-3.46, 3.69, 34.23], [-4.71, 3.27, 32.41], [-3.46, 3.69, 30.62], [-4.72, 3.27, 28.85], [-3.47, 3.7, 27.09], [-4.68, 3.29, 25.25], [-1.26, 3.2, 34.23], [-2.51, 2.78, 32.41], [-1.26, 3.2, 30.62], [-2.52, 2.79, 28.84], [-1.26, 3.2, 27.05], [-2.53, 2.8, 25.23], [0.93, 2.71, 34.23], [-0.32, 2.29, 32.41], [0.94, 2.71, 30.62], [-0.32, 2.3, 28.85], [0.94, 2.72, 27.04], [-0.31, 2.31, 25.25], [-5.66, 4.18, 34.23], [-6.91, 3.76, 32.41], [-5.66, 4.18, 30.62], [-6.91, 3.76, 28.86], [-5.66, 4.19, 27.03], [-6.93, 3.77, 25.28]], "relaxed_positions_A": [[-0.0, 7.32, 6.91], [-1.83, 5.49, 6.73], [-1.83, 5.49, 9.34], [-3.66, 7.32, 9.42], [-3.66, 3.66, 11.98], [-1.83, 5.49, 11.98], [-1.83, 5.49, 14.57], [0.0, 3.66, 14.57], [-3.66, 3.66, 17.16], [-1.83, 5.49, 17.16], [-1.83, 5.5, 19.76], [-3.68, 3.68, 19.76], [-3.63, 3.65, 22.36], [-1.84, 5.51, 22.31], [-3.67, 3.66, 6.91], [-1.83, 9.15, 6.73], [-1.83, 9.16, 9.34], [-3.66, 10.99, 9.42], [-3.66, 7.33, 11.98], [-1.83, 9.16, 11.98], [-1.83, 9.16, 14.57], [0.0, 7.33, 14.57], [-3.66, 7.33, 17.16], [-1.83, 9.16, 17.16], [-1.83, 9.16, 19.77], [-3.68, 7.32, 19.76], [-3.64, 7.35, 22.36], [-1.83, 9.18, 22.36], [-3.67, 7.32, 6.91], [-5.5, 5.49, 6.73], [-5.49, 5.49, 9.34], [-0.0, 3.66, 9.42], [0.0, 0.0, 11.98], [-5.49, 5.49, 11.98], [-5.49, 5.49, 14.57], [-3.66, 3.66, 14.57], [0.0, 0.0, 17.16], [-5.49, 5.49, 17.16], [-5.49, 5.5, 19.73], [-7.31, 3.68, 19.76], [3.63, 7.31, 22.36], [-5.49, 5.5, 22.49], [3.66, 7.32, 6.91], [1.83, 5.49, 6.73], [1.83, 5.49, 9.34], [-0.0, 7.32, 9.42], [0.0, 3.66, 11.98], [1.83, 5.49, 11.98], [1.83, 5.49, 14.57], [-3.66, 7.33, 14.57], [0.0, 3.66, 17.16], [1.83, 5.49, 17.16], [1.84, 5.5, 19.76], [0.02, 3.65, 19.76], [-0.03, 3.69, 22.35], [1.83, 5.49, 22.32], [-0.0, 3.66, 6.91], [-1.83, 1.83, 6.73], [-1.83, 1.83, 9.34], [-3.66, 3.66, 9.42], [0.0, 7.33, 11.98], [-1.83, 1.83, 11.98], [-1.83, 1.83, 14.57], [0.0, 0.0, 14.57], [0.0, 7.33, 17.16], [-1.83, 1.83, 17.16], [-1.83, 1.83, 19.76], [-0.0, 7.33, 19.74], [0.0, 7.33, 22.34], [-1.83, 1.83, 22.3], [-1.25, 9.32, 34.25], [-2.5, 8.9, 32.42], [-1.24, 9.31, 30.64], [-2.51, 8.9, 28.82], [-1.24, 9.31, 27.02], [-2.52, 8.89, 25.07], [-2.71, 1.5, 34.25], [-0.3, 8.41, 32.42], [-2.71, 1.5, 30.64], [-0.3, 8.4, 28.85], [-2.72, 1.49, 27.04], [-0.3, 8.35, 25.28], [-0.52, 1.01, 34.25], [1.9, 7.92, 32.42], [-0.51, 1.01, 30.64], [1.89, 7.91, 28.83], [-0.51, 1.0, 27.08], [1.89, 7.91, 25.19], [-2.71, 7.61, 34.25], [-3.96, 7.19, 32.42], [-2.71, 7.61, 30.64], [-3.97, 7.19, 28.88], [-2.72, 7.6, 27.07], [-3.98, 7.2, 25.31], [-0.52, 7.12, 34.25], [-1.77, 6.7, 32.42], [-0.51, 7.12, 30.64], [-1.78, 6.7, 28.83], [-0.52, 7.12, 27.1], [-1.8, 6.7, 25.21], [1.68, 6.63, 34.25], [0.43, 6.21, 32.42], [1.69, 6.63, 30.64], [0.42, 6.21, 28.86], [1.68, 6.63, 27.02], [0.38, 6.22, 25.28], [-3.45, 9.8, 34.25], [2.63, 5.72, 32.42], [-3.44, 9.8, 30.64], [2.63, 5.72, 28.82], [-3.45, 9.81, 27.05], [2.62, 5.72, 25.1], [-4.18, 5.9, 34.25], [-5.43, 5.48, 32.42], [-4.17, 5.9, 30.64], [-5.44, 5.48, 28.8], [-4.16, 5.91, 27.05], [-5.45, 5.48, 24.7], [-1.98, 5.41, 34.25], [-3.23, 4.99, 32.42], [-1.98, 5.41, 30.64], [-3.24, 4.99, 28.85], [-1.98, 5.4, 27.02], [-3.27, 4.94, 25.27], [0.22, 4.92, 34.25], [-1.03, 4.5, 32.42], [0.22, 4.92, 30.64], [-1.03, 4.49, 28.84], [0.22, 4.91, 27.08], [-1.02, 4.47, 25.23], [-4.91, 8.09, 34.25], [1.16, 4.01, 32.42], [-4.91, 8.09, 30.64], [1.16, 4.01, 28.85], [-4.91, 8.08, 27.05], [1.12, 4.01, 25.27], [-3.45, 3.7, 34.25], [-4.7, 3.28, 32.42], [-3.44, 3.7, 30.64], [-4.7, 3.28, 28.85], [-3.46, 3.7, 27.11], [-4.68, 3.28, 25.27], [-1.25, 3.21, 34.25], [-2.5, 2.79, 32.42], [-1.24, 3.21, 30.64], [-2.51, 2.79, 28.84], [-1.25, 3.21, 27.06], [-2.55, 2.8, 25.24], [0.95, 2.72, 34.25], [-0.3, 2.31, 32.42], [0.95, 2.72, 30.64], [-0.31, 2.3, 28.85], [0.94, 2.74, 27.04], [-0.32, 2.31, 25.27], [-5.64, 4.19, 34.25], [-6.89, 3.77, 32.42], [-5.64, 4.19, 30.64], [-6.9, 3.76, 28.87], [-5.64, 4.18, 27.02], [-6.95, 3.77, 25.3]], "largest_force_eV_per_A": 0.039}, "run_times": ["structure search with the learned potential PET-MAD and D3 (160 atoms): 178 s on 16 vCPUs (Intel Xeon).", "r²SCAN+rVV10 potentials and edges of a bulk crystal in our DFT code (2 atoms): 3 s on 16 vCPUs (AMD EPYC).", "HSE06 band edges of a bulk crystal in our DFT code (2 atoms): 4 s on 16 vCPUs (AMD EPYC).", "r²SCAN+rVV10 relaxation of a slab in our DFT code, 3 runs (70 to 160 atoms): 21 to 127 s each on 16 vCPUs (AMD EPYC, Intel Xeon).", "r²SCAN+rVV10 single point of a slab in our DFT code, 3 runs (70 to 160 atoms): 21 to 157 s each on 16 vCPUs (AMD EPYC, Intel Xeon)."]}